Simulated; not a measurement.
{"formula": "Hf3Pd2PtAl3", "space_group": "P-6", "property": "plasma frequency and Fermi velocity", "method": {"name": "r²SCAN", "program": "The DFT code and BoltzTraP2 26.3.1", "known_error": "In our tests on 28 metals, its plasma frequencies missed the measured ones by 13% in the median and were mostly too high, most of all in the magnets Fe and FeSn, at 1.7 and 2.6 times the measured."}, "notes": ["BoltzTraP2 interpolated the bands from 560 irreducible k-points. The sums over the Fermi surface are at 300 K, without spin–orbit coupling. The plasma frequency is Drude's, unscreened. All electrons are taken to have one mean free path λ, which isn't calculated. Correlations that make electrons heavier are left out."], "structure": {"cell": {"a": 7.126, "c": 7.082}, "sites": [["Hf", "3j", 0.0208, 0.4161, 0], ["Hf", "3k", 0.4191, 0.0244, 0.5], ["Pd", "1a", 0, 0, 0], ["Pd", "1b", 0, 0, 0.5], ["Pd", "2h", "1/3", "2/3", 0.2811], ["Pt", "2i", "2/3", "1/3", 0.2187], ["Al", "6l", 0.0015, 0.743, 0.2497]], "relaxed_in": "r²SCAN", "starting_structure": "a guess, made by putting other elements into another crystal's structure, and relaxing or resizing it with learned potentials"}, "values": {"plasma_frequency_eV": 2.01, "rms_fermi_velocity_1e5_m_per_s": 2.3, "resistivity_times_mean_free_path_1e-16_ohm_m2": 33.2, "lowest_plasma_frequency_eV": 1.45, "highest_plasma_frequency_eV": 2.81, "resistivity_times_mean_free_path_along_best_axis_1e-16_ohm_m2": 20.2, "resistivity_times_mean_free_path_along_worst_axis_1e-16_ohm_m2": 48.9}, "ground_state": {"method": "r²SCAN", "program": "dft", "energy_above_hull_meV_per_atom": 0, "magnetic_order": "none"}, "notes_on_the_results": {"notes": ["The plasma frequency is 1.45 eV in the ab plane and 2.81 along c, with a root mean square of 2.01. On their own k-mesh, these sums have 0.51 states per eV and atom at the Fermi level.", "The resistivity times λ is 48.9 × 10⁻¹⁶ Ω m² in the ab plane and 20.2 along c, with a harmonic mean of 33.2."]}, "run_times": {"this_property": ["r²SCAN single point with band energies, 7 runs (18 atoms, 6×6×6 k-mesh): from 41 s (bands at 36 k-points) to 3.3 min (bands at 560 k-points) on 16 vCPUs (Intel Xeon), summing to 14 min.", "BoltzTraP2, band interpolation and Boltzmann transport, 4 runs (18 atoms, 7 bands): from 4 s (36 irreducible k-points) to 5 s (560 irreducible k-points) on 4 vCPUs (AMD EPYC), summing to 17 s.", "Together these used 3.7 vCPU-hours."]}}